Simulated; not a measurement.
{"material": "R3m MoS₂(0001) on Pc Ag₂ZnSiS₄(010)", "family": "junctions of semiconductors and insulators", "design": {"substrate": "Ag2ZnSiS4", "film": "MoS2 R3m", "fit": 1}, "method": "One abrupt interface between two stoichiometric slabs in vacuum, at 0 K, with the film strained to the substrate. Each crystal was relaxed beforehand in r²SCAN+rVV10 in VASP. The learned potential PET-MAD ranked its faces and endings, and with D3 chose the arrangement, and but for a ferromagnet set the film's thinning and inner displacements and each slab's far face, which DFT holds as they are. r²SCAN+rVV10 in our DFT code (PAW, 480 eV, dipole correction) relaxed up to 6 Å on each side of the interface, and the same atoms of each slab alone, for up to three pairs of endings. The values are those of the pair with the highest work of separation less what its two cuts cost in the potential. Band edges are those of the unstrained bulk crystals in HSE06, plus any spin–orbit shift from r²SCAN in VASP, lined up by the atoms' potentials in each slab's middle, and followed to the interface along any field there.", "check_against_measurements": {"summary": "The valence offsets were compared with published measurements on 103 pairs, whatever face was measured, and the conduction offsets on 40, many of them derived from measured gaps. They were 0.91 and 0.93 eV off (root mean square). Half of the valence offsets were within 0.38 eV, but 19 missed by over 1 eV, and the worst by 3.9 eV. Sorted afterwards, those with a face that is said to be made neutral by a partly filled plane, or with a warning of a field, did no better than predicting no change, and those with a gap of over 6 eV were about 1.2 eV off. The work and the dipole are unchecked. About a fifth of the library was added after this comparison: most of its magnets, ordered alloys and semimetals, every crystal of over 24 atoms, and those with Pr, Nd or a noble gas.", "properties": {"valence offset": {"bar": "missed, with a mean error in a change of 0.92 eV, against a bar of 0.35 and 1.76 for predicting no change", "least_change_taken_as_resolved": "0.95 eV"}, "conduction offset": {"bar": "missed, with a mean error in a change of 0.70 eV, against a bar of 0.35 and 1.42 for predicting no change", "least_change_taken_as_resolved": "0.95 eV"}}}, "known_limit": "Our DFT code often warns that a k-mesh, which is shifted off Γ, lacks the crystal's symmetry. For 107 bulk crystals with that warning, the HSE06 gaps were within 0.1 eV of VASP's. Its effect on the slabs is untested.", "warnings": ["Nothing tests whether the two crystals would react, or whether this interface could be grown. Other faces, endings or oxygen contents can give very different values."], "substrate": {"formula": "Ag2ZnSiS4", "space_group": "Pc", "lattice_lengths_A": [6.402, 6.529, 10.095], "face": "(010)", "cells_in_the_ending": 1, "outer_planes_before_relaxing": "AgZnS₂, SiS at 1.0 Å, AgS at 1.3 Å", "hse06_gap_eV": 2.98, "spin_orbit_coupling_included": true, "bare_ionisation_energy_eV": 6.68, "bare_electron_affinity_eV": 3.7}, "film": {"formula": "MoS2", "space_group": "R3m", "lattice_lengths_A": [3.178, 3.178, 18.608], "face": "(0001)", "cells_in_the_ending": 1, "outer_planes_before_relaxing": "S, Mo at 1.6 Å", "hse06_gap_eV": 1.41, "spin_orbit_coupling_included": true, "bare_ionisation_energy_eV": 5.63, "bare_electron_affinity_eV": 4.22}, "fit": "12 cells of MoS₂(0001) on 2 of Ag₂ZnSiS₄(010), with [1-210] along [100], in 100.6 Å² and 240 atoms; the film is strained by +0.8% and −4.9% in the plane and +1.6% along its normal", "values": {"valence_offset_eV": 1.03, "conduction_offset_eV": -0.54, "work_of_separation_J_per_m2": 0.29, "shortest_distance_across_A": 3.14, "interface_dipole_eV": -0.03, "alignment": "straddling (type I), with the lower conduction edge in MoS₂ and the higher valence edge in MoS₂"}, "standard_errors": {}, "definitions": {"valence_offset_eV": "The film's valence edge less the substrate's.", "conduction_offset_eV": "The film's conduction edge less the substrate's.", "work_of_separation_J_per_m2": "The energy to part the interface into two relaxed slabs, with the film still strained.", "shortest_distance_across_A": "The shortest distance between an atom of the substrate and one of the film.", "interface_dipole_eV": "How far joining raises the film's levels against the substrate's, from where a common vacuum level puts them."}, "search": ["the learned potential PET-MAD, with D3's dispersion, relaxed 32 placings, and has a work of separation of 0.31 J/m² for this one", "Ag₂ZnSiS₄ ends, before relaxing and in one cell of its face, in AgZnS₂, SiS at 1.0 Å, AgS at 1.3 Å", "MoS₂ ends, before relaxing and in one cell of its face, in S, Mo at 1.6 Å"], "other_endings": [], "bonding": "shortest distance across 3.14 Å (S–S, the film's atom first); contacts within 1.17 times their covalent radii and 0.7 Å of both atoms' shortest: none", "structure": {"cell_A": [[6.402, 0.0, 0.0], [-0.13, 15.715, 0.0], [0.0, 0.0, 56.0]], "symbols": "S Ag S Zn S Si Ag S S Ag Si S Zn S Ag S S Ag S Zn S Si Ag S S Ag Si S Zn S Ag S S Ag S Zn S Si Ag S S Ag Si S Zn S Ag S S Ag S Zn S Si Ag S S Ag Si S Zn S Ag S S Ag S Zn S Si Ag S S Ag Si S Zn S Ag S S Ag S Zn S Si Ag S S Ag Si S Zn S Ag S S Mo S S Mo S S Mo S S Mo S S Mo S S Mo S S Mo S S Mo S S Mo S S Mo S S Mo S S Mo S S Mo S S Mo S S Mo S S Mo S S Mo S S Mo S S Mo S S Mo S S Mo S S Mo S S Mo S S Mo S S Mo S S Mo S S Mo S S Mo S S Mo S S Mo S S Mo S S Mo S S Mo S S Mo S S Mo S S Mo S S Mo S S Mo S S Mo S S Mo S S Mo S S Mo S S Mo S S Mo S S Mo S S Mo S S Mo S S Mo S", "substrate_atoms": 96, "positions_from_the_learned_potential_A": [[3.69, 6.22, 6.76], [5.93, 5.83, 7.64], [4.04, 1.84, 7.08], [6.16, 1.88, 7.83], [1.08, 0.06, 7.69], [3.24, 0.03, 7.9], [3.35, 4.12, 8.11], [0.75, 3.83, 8.46], [3.79, 7.84, 9.99], [-0.06, 7.83, 10.04], [0.01, 3.99, 10.46], [4.28, 4.07, 10.53], [3.19, 5.99, 11.24], [0.85, 5.76, 11.29], [3.09, 1.98, 11.3], [0.6, 2.17, 11.43], [3.78, 6.13, 13.51], [6.26, 5.9, 13.64], [4.05, 1.79, 13.67], [6.38, 2.03, 13.68], [1.09, 0.14, 14.44], [3.22, 0.04, 14.53], [3.17, 3.93, 14.74], [0.65, 3.87, 14.91], [3.82, 7.8, 16.56], [-0.06, 7.86, 16.73], [-0.02, 3.97, 16.94], [4.26, 4.07, 17.04], [3.14, 5.96, 17.79], [0.82, 5.72, 17.8], [3.09, 1.98, 17.83], [0.61, 2.2, 17.96], [3.74, 6.13, 20.05], [6.23, 6.01, 20.14], [4.07, 1.84, 20.21], [0.01, 2.09, 20.22], [1.09, 0.19, 20.98], [3.21, 0.08, 21.03], [3.15, 3.92, 21.44], [0.61, 3.97, 21.4], [3.89, 7.8, 23.04], [0.07, 7.94, 23.38], [0.02, 3.97, 23.48], [4.27, 4.02, 23.75], [2.96, 5.84, 23.68], [0.83, 5.74, 24.38], [2.88, 1.94, 24.05], [0.53, 2.27, 24.56], [3.63, 14.08, 6.76], [5.87, 13.69, 7.64], [3.98, 9.7, 7.08], [6.09, 9.74, 7.83], [1.02, 7.92, 7.69], [3.17, 7.89, 7.9], [3.29, 11.98, 8.11], [0.68, 11.69, 8.46], [3.72, 15.7, 9.99], [-0.13, 15.69, 10.04], [-0.06, 11.84, 10.46], [4.21, 11.93, 10.53], [3.13, 13.85, 11.24], [0.79, 13.62, 11.29], [3.02, 9.84, 11.3], [0.53, 10.03, 11.43], [3.71, 13.99, 13.51], [6.2, 13.76, 13.64], [3.99, 9.65, 13.67], [6.31, 9.88, 13.68], [1.03, 8.0, 14.44], [3.15, 7.89, 14.53], [3.1, 11.79, 14.74], [0.58, 11.73, 14.91], [3.75, 15.66, 16.56], [-0.13, 15.72, 16.73], [-0.08, 11.82, 16.94], [4.19, 11.93, 17.04], [3.08, 13.81, 17.79], [0.76, 13.58, 17.8], [3.03, 9.83, 17.83], [0.54, 10.06, 17.96], [3.65, 13.98, 20.06], [6.14, 13.89, 20.12], [3.99, 9.72, 20.21], [-0.07, 9.94, 20.21], [1.03, 8.05, 20.97], [3.15, 7.94, 21.02], [3.03, 11.78, 21.46], [0.49, 11.83, 21.4], [3.79, 15.63, 23.06], [0.09, 0.11, 23.37], [6.27, 11.83, 23.46], [4.13, 11.86, 23.8], [2.81, 13.69, 23.69], [0.68, 13.59, 24.36], [2.7, 9.76, 23.97], [0.38, 10.13, 24.56], [5.92, 6.45, 49.24], [5.9, 8.21, 47.66], [5.92, 6.45, 46.09], [1.12, 5.65, 43.06], [1.1, 7.41, 41.48], [1.12, 5.64, 39.91], [1.11, 7.39, 36.76], [5.91, 6.54, 35.18], [1.11, 7.39, 33.61], [5.92, 6.59, 30.58], [5.9, 8.34, 29.01], [5.91, 6.58, 27.44], [1.09, 9.07, 49.24], [1.08, 10.83, 47.66], [1.09, 9.07, 46.09], [2.7, 8.27, 43.06], [2.68, 10.03, 41.48], [2.7, 8.26, 39.91], [2.69, 10.01, 36.76], [1.09, 9.16, 35.18], [2.69, 10.01, 33.61], [1.1, 9.2, 30.58], [1.08, 10.96, 28.99], [1.11, 9.18, 27.45], [2.71, 6.45, 49.24], [2.7, 8.21, 47.66], [2.72, 6.45, 46.09], [4.32, 5.65, 43.06], [4.31, 7.41, 41.48], [4.32, 5.64, 39.91], [4.31, 7.39, 36.76], [2.71, 6.54, 35.18], [4.31, 7.39, 33.61], [2.72, 6.58, 30.59], [2.71, 8.34, 29.01], [2.72, 6.58, 27.43], [4.29, 9.07, 49.24], [4.28, 10.83, 47.66], [4.29, 9.07, 46.09], [5.9, 8.27, 43.06], [5.88, 10.03, 41.48], [5.9, 8.26, 39.91], [5.89, 10.01, 36.76], [4.29, 9.16, 35.18], [5.89, 10.01, 33.61], [4.3, 9.21, 30.58], [4.28, 10.97, 28.99], [4.3, 9.2, 27.42], [5.87, 11.69, 49.24], [5.86, 13.45, 47.66], [5.87, 11.68, 46.09], [1.08, 10.88, 43.06], [1.06, 12.65, 41.48], [1.08, 10.88, 39.91], [1.06, 12.63, 36.76], [5.87, 11.77, 35.18], [1.06, 12.63, 33.61], [5.87, 11.82, 30.57], [5.86, 13.58, 29.0], [5.87, 11.83, 27.42], [1.05, 14.31, 49.24], [1.16, 0.35, 47.66], [1.05, 14.3, 46.09], [2.66, 13.5, 43.06], [2.64, 15.27, 41.48], [2.66, 13.5, 39.91], [2.64, 15.25, 36.76], [1.05, 14.39, 35.18], [2.64, 15.25, 33.61], [1.05, 14.43, 30.58], [1.16, 0.49, 29.03], [1.05, 14.46, 27.45], [2.67, 11.69, 49.24], [2.65, 13.45, 47.66], [2.67, 11.68, 46.09], [4.28, 10.88, 43.06], [4.26, 12.65, 41.48], [4.28, 10.88, 39.91], [4.26, 12.63, 36.76], [2.67, 11.77, 35.18], [4.26, 12.63, 33.61], [2.67, 11.81, 30.57], [2.66, 13.58, 29.0], [2.67, 11.82, 27.41], [4.25, 14.31, 49.24], [4.36, 0.35, 47.66], [4.25, 14.3, 46.09], [5.86, 13.5, 43.06], [5.84, 15.27, 41.48], [5.86, 13.5, 39.91], [5.84, 15.25, 36.76], [4.25, 14.39, 35.18], [5.84, 15.25, 33.61], [4.25, 14.43, 30.58], [4.36, 0.48, 29.02], [4.25, 14.45, 27.43], [5.96, 1.21, 49.24], [5.94, 2.97, 47.66], [5.96, 1.21, 46.09], [1.16, 0.41, 43.06], [1.15, 2.17, 41.48], [1.16, 0.41, 39.91], [1.15, 2.15, 36.76], [5.96, 1.3, 35.18], [1.15, 2.15, 33.61], [5.95, 1.34, 30.6], [5.94, 3.1, 29.02], [5.95, 1.33, 27.46], [1.14, 3.83, 49.24], [1.12, 5.59, 47.66], [1.14, 3.83, 46.09], [2.74, 3.03, 43.06], [2.73, 4.79, 41.48], [2.74, 3.02, 39.91], [2.73, 4.77, 36.76], [1.13, 3.92, 35.18], [2.73, 4.77, 33.61], [1.14, 3.97, 30.59], [1.12, 5.73, 29.01], [1.14, 3.96, 27.45], [2.76, 1.21, 49.24], [2.74, 2.97, 47.66], [2.76, 1.21, 46.09], [4.37, 0.41, 43.06], [4.35, 2.17, 41.48], [4.37, 0.41, 39.91], [4.35, 2.15, 36.76], [2.76, 1.3, 35.18], [4.35, 2.15, 33.61], [2.76, 1.35, 30.59], [2.74, 3.11, 29.02], [2.76, 1.35, 27.44], [4.34, 3.83, 49.24], [4.32, 5.59, 47.66], [4.34, 3.83, 46.09], [5.94, 3.03, 43.06], [5.93, 4.79, 41.48], [5.94, 3.02, 39.91], [5.93, 4.77, 36.76], [4.33, 3.92, 35.18], [5.93, 4.77, 33.61], [4.34, 3.97, 30.59], [4.32, 5.72, 29.01], [4.34, 3.96, 27.44]], "relaxed_positions_A": [[3.69, 6.22, 6.76], [5.93, 5.83, 7.64], [4.04, 1.84, 7.08], [6.16, 1.88, 7.83], [1.08, 0.06, 7.69], [3.24, 0.03, 7.9], [3.35, 4.12, 8.11], [0.75, 3.83, 8.46], [3.79, 7.84, 9.99], [-0.06, 7.83, 10.04], [0.01, 3.99, 10.46], [4.28, 4.07, 10.53], [3.19, 5.99, 11.24], [0.85, 5.76, 11.29], [3.09, 1.98, 11.3], [0.6, 2.17, 11.43], [3.78, 6.13, 13.51], [6.26, 5.9, 13.64], [4.05, 1.79, 13.67], [6.38, 2.03, 13.68], [1.09, 0.14, 14.44], [3.22, 0.04, 14.53], [3.17, 3.93, 14.74], [0.65, 3.87, 14.91], [3.82, 7.8, 16.56], [-0.06, 7.86, 16.73], [-0.02, 3.97, 16.94], [4.26, 4.07, 17.04], [3.14, 5.96, 17.79], [0.82, 5.72, 17.8], [3.09, 1.98, 17.83], [0.61, 2.2, 17.96], [3.75, 6.14, 20.05], [6.23, 6.01, 20.15], [4.06, 1.85, 20.2], [-0.0, 2.09, 20.22], [1.09, 0.19, 20.98], [3.21, 0.09, 21.04], [3.16, 3.93, 21.43], [0.62, 3.97, 21.4], [3.88, 7.8, 23.05], [0.05, 7.92, 23.37], [0.03, 3.96, 23.47], [4.28, 4.01, 23.73], [2.96, 5.83, 23.67], [0.83, 5.73, 24.37], [2.9, 1.96, 24.07], [0.53, 2.25, 24.54], [3.63, 14.08, 6.76], [5.87, 13.69, 7.64], [3.98, 9.7, 7.08], [6.09, 9.74, 7.83], [1.02, 7.92, 7.69], [3.17, 7.89, 7.9], [3.29, 11.98, 8.11], [0.68, 11.69, 8.46], [3.72, 15.7, 9.99], [-0.13, 15.69, 10.04], [-0.06, 11.84, 10.46], [4.21, 11.93, 10.53], [3.13, 13.85, 11.24], [0.79, 13.62, 11.29], [3.02, 9.84, 11.3], [0.53, 10.03, 11.43], [3.71, 13.99, 13.51], [6.2, 13.76, 13.64], [3.99, 9.65, 13.67], [6.31, 9.88, 13.68], [1.03, 8.0, 14.44], [3.15, 7.89, 14.53], [3.1, 11.79, 14.74], [0.58, 11.73, 14.91], [3.75, 15.66, 16.56], [-0.13, 15.72, 16.73], [-0.08, 11.82, 16.94], [4.19, 11.93, 17.04], [3.08, 13.81, 17.79], [0.76, 13.58, 17.8], [3.03, 9.83, 17.83], [0.54, 10.06, 17.96], [3.67, 13.99, 20.06], [6.15, 13.88, 20.14], [3.98, 9.72, 20.2], [-0.08, 9.93, 20.21], [1.03, 8.05, 20.97], [3.16, 7.95, 21.03], [3.05, 11.79, 21.44], [0.51, 11.82, 21.39], [3.78, 15.64, 23.06], [0.07, 0.08, 23.36], [6.29, 11.81, 23.45], [4.14, 11.86, 23.76], [2.82, 13.67, 23.67], [0.68, 13.58, 24.35], [2.73, 9.78, 23.99], [0.39, 10.11, 24.54], [5.93, 6.43, 49.34], [5.92, 8.19, 47.77], [5.93, 6.43, 46.2], [1.14, 5.63, 43.16], [1.12, 7.39, 41.59], [1.14, 5.62, 40.01], [1.12, 7.37, 36.86], [5.93, 6.52, 35.29], [1.12, 7.37, 33.71], [5.92, 6.58, 30.59], [5.9, 8.35, 29.02], [5.91, 6.58, 27.45], [1.11, 9.05, 49.34], [1.09, 10.81, 47.77], [1.11, 9.05, 46.2], [2.72, 8.25, 43.16], [2.7, 10.01, 41.59], [2.72, 8.24, 40.01], [2.7, 9.99, 36.86], [1.11, 9.14, 35.29], [2.7, 9.99, 33.71], [1.1, 9.2, 30.59], [1.07, 10.96, 29.0], [1.11, 9.18, 27.45], [2.73, 6.43, 49.34], [2.71, 8.19, 47.77], [2.73, 6.43, 46.2], [4.34, 5.63, 43.16], [4.32, 7.39, 41.59], [4.34, 5.62, 40.01], [4.32, 7.37, 36.86], [2.73, 6.52, 35.29], [4.32, 7.37, 33.71], [2.72, 6.58, 30.59], [2.71, 8.34, 29.02], [2.72, 6.58, 27.44], [4.31, 9.05, 49.34], [4.29, 10.81, 47.77], [4.31, 9.05, 46.2], [5.92, 8.25, 43.16], [5.9, 10.01, 41.59], [5.92, 8.24, 40.01], [5.9, 9.99, 36.86], [4.31, 9.14, 35.29], [5.9, 9.99, 33.71], [4.3, 9.21, 30.58], [4.28, 10.96, 29.0], [4.29, 9.19, 27.42], [5.89, 11.67, 49.34], [5.87, 13.43, 47.77], [5.89, 11.66, 46.2], [1.09, 10.87, 43.16], [1.08, 12.63, 41.59], [1.09, 10.86, 40.01], [1.08, 12.61, 36.86], [5.89, 11.76, 35.29], [1.08, 12.61, 33.71], [5.87, 11.81, 30.58], [5.86, 13.59, 29.01], [5.87, 11.83, 27.43], [1.07, 14.29, 49.34], [1.18, 0.33, 47.77], [1.07, 14.28, 46.2], [2.67, 13.48, 43.16], [2.66, 15.25, 41.59], [2.67, 13.48, 40.01], [2.66, 15.23, 36.86], [1.06, 14.37, 35.29], [2.66, 15.23, 33.71], [1.05, 14.43, 30.6], [1.16, 0.49, 29.04], [1.05, 14.46, 27.46], [2.69, 11.67, 49.34], [2.67, 13.43, 47.77], [2.69, 11.66, 46.2], [4.3, 10.87, 43.16], [4.28, 12.63, 41.59], [4.3, 10.86, 40.01], [4.28, 12.61, 36.86], [2.69, 11.76, 35.29], [4.28, 12.61, 33.71], [2.67, 11.81, 30.57], [2.66, 13.58, 29.01], [2.67, 11.82, 27.42], [4.27, 14.29, 49.34], [4.38, 0.33, 47.77], [4.27, 14.28, 46.2], [5.87, 13.48, 43.16], [5.86, 15.25, 41.59], [5.87, 13.48, 40.01], [5.86, 15.23, 36.86], [4.26, 14.37, 35.29], [5.86, 15.23, 33.71], [4.25, 14.42, 30.59], [4.36, 0.48, 29.03], [4.25, 14.45, 27.43], [5.98, 1.19, 49.34], [5.96, 2.95, 47.77], [5.98, 1.19, 46.2], [1.18, 0.39, 43.16], [1.16, 2.15, 41.59], [1.18, 0.39, 40.01], [1.17, 2.13, 36.86], [5.97, 1.28, 35.29], [1.17, 2.13, 33.71], [5.95, 1.34, 30.61], [5.94, 3.1, 29.03], [5.95, 1.33, 27.47], [1.15, 3.81, 49.34], [1.14, 5.57, 47.77], [1.15, 3.81, 46.2], [2.76, 3.01, 43.16], [2.74, 4.77, 41.59], [2.76, 3.01, 40.01], [2.75, 4.75, 36.86], [1.15, 3.9, 35.29], [2.75, 4.75, 33.71], [1.14, 3.97, 30.6], [1.12, 5.73, 29.02], [1.14, 3.96, 27.45], [2.77, 1.19, 49.34], [2.76, 2.95, 47.77], [2.78, 1.19, 46.2], [4.38, 0.39, 43.16], [4.37, 2.15, 41.59], [4.38, 0.39, 40.01], [4.37, 2.13, 36.86], [2.77, 1.28, 35.29], [4.37, 2.13, 33.71], [2.76, 1.35, 30.61], [2.74, 3.11, 29.03], [2.76, 1.34, 27.45], [4.35, 3.81, 49.34], [4.34, 5.57, 47.77], [4.35, 3.81, 46.2], [5.96, 3.01, 43.16], [5.94, 4.77, 41.59], [5.96, 3.01, 40.01], [5.95, 4.75, 36.86], [4.35, 3.9, 35.29], [5.95, 4.75, 33.71], [4.34, 3.96, 30.6], [4.32, 5.72, 29.02], [4.34, 3.95, 27.45]], "largest_force_eV_per_A": 0.038}, "run_times": ["structure search with the learned potential PET-MAD and D3 (240 atoms): 292 s on 16 vCPUs (AMD EPYC).", "r²SCAN+rVV10 potentials and edges of a bulk crystal in our DFT code, 2 runs (3 to 16 atoms): 9 to 14 s each on 16 vCPUs (AMD EPYC).", "HSE06 band edges of a bulk crystal in our DFT code, 2 runs (3 to 16 atoms): 9 to 17 s each on 16 vCPUs (AMD EPYC).", "r²SCAN+rVV10 relaxation of a slab in our DFT code (240 atoms): 331 s on 60 vCPUs (AMD EPYC).", "r²SCAN+rVV10 single point of a slab in our DFT code (240 atoms): 194 s on 60 vCPUs (AMD EPYC).", "r²SCAN+rVV10 relaxation of a slab in our DFT code, 2 runs (96 to 144 atoms): 88 to 105 s each on 16 vCPUs (AMD EPYC).", "r²SCAN+rVV10 single point of a slab in our DFT code, 2 runs (96 to 144 atoms): 118 to 240 s each on 16 vCPUs (AMD EPYC, Intel Xeon)."]}